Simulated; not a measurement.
{"series": "Ordered monolayers: R = dodecyl; bare α-Al₂O₃(1-102); 4.11 molecules per nm²", "what_changes": "the head", "about": "These values are gathered from the members' own records, and the series may have further members that aren't given here. A pair of members is compared in the methods that have both. The methods disagree on it if two put it in opposite orders, each by more than any stated margin, and it's otherwise too close to tell if one is within that margin. Signs are counted likewise. A percentage is null where the mean size is within the margin. Agreement between methods doesn't show that they're right.", "quantities": [{"quantity": "the energy of the equation, per molecule, in eV", "methods_and_checks": ["Plane-wave PAW DFT in VASP 6.6.1, at 0 K with no vibrations. rev-vdW-DF2 relaxed the structures, and r²SCAN+rVV10, optB88-vdW and BEEF-vdW are single points on those. These calculations missed our marks against measured monolayers, as their changes of work function are off by 69 to 87%, mostly too negative, and their energies are unchecked. A second, harder search of 55 random layers found a packing over 0.1 eV lower for 3 of them, by up to 0.3 eV (16%). It moved their changes of work function, which depend strongly on the packing, by about 0.14 eV (12%) on average, and by up to 1.6 eV."], "members": [{"member": "R–COOH → RCOO* + H*", "rev-vdW-DF2": -3.92, "r²SCAN+rVV10": -4.19, "optB88-vdW": -4.47, "BEEF-vdW": -3.35}, {"member": "R–NH₂ → RNH₂*", "rev-vdW-DF2": -2.69, "r²SCAN+rVV10": -2.86, "optB88-vdW": -3.17, "BEEF-vdW": -2.05}, {"member": "R–OH → RO* + H*", "rev-vdW-DF2": -2.78, "r²SCAN+rVV10": -2.92, "optB88-vdW": -3.25, "BEEF-vdW": -2.2}, {"member": "R–PO(OH)₂ → RPO₃H* + H*", "rev-vdW-DF2": -4.91, "r²SCAN+rVV10": -5.31, "optB88-vdW": -5.49, "BEEF-vdW": -4.14}, {"member": "R–SH → RS* + H*", "rev-vdW-DF2": -2.42, "r²SCAN+rVV10": -2.57, "optB88-vdW": -2.88, "BEEF-vdW": -1.76}, {"member": "R–SO₃H → RSO₃* + H*", "rev-vdW-DF2": -4.3, "r²SCAN+rVV10": -4.64, "optB88-vdW": -4.88, "BEEF-vdW": -3.76}], "agreement": {"margin": 0.1, "all methods": {"on_each_member's_sign": {"agree": 6, "disagree": 0}, "on_each_pair's_order": {"agree": 14, "disagree": 0, "too_close_to_tell": 1}}, "r²SCAN+rVV10 against rev-vdW-DF2": {"on_each_member's_sign": {"agree": 6, "disagree": 0}, "on_each_pair's_order": {"agree": 14, "disagree": 0, "too_close_to_tell": 1}, "mean_difference": -0.245, "mean_absolute_difference_as_percent_of_the_mean_size": 7.0, "mean_absolute_difference_in_changes_between_members_as_percent_of_their_mean_size": 10.7}, "optB88-vdW against rev-vdW-DF2": {"on_each_member's_sign": {"agree": 6, "disagree": 0}, "on_each_pair's_order": {"agree": 14, "disagree": 0, "too_close_to_tell": 1}, "mean_difference": -0.52, "mean_absolute_difference_as_percent_of_the_mean_size": 14.8, "mean_absolute_difference_in_changes_between_members_as_percent_of_their_mean_size": 5.4}, "BEEF-vdW against rev-vdW-DF2": {"on_each_member's_sign": {"agree": 6, "disagree": 0}, "on_each_pair's_order": {"agree": 14, "disagree": 0, "too_close_to_tell": 1}, "mean_difference": 0.627, "mean_absolute_difference_as_percent_of_the_mean_size": 17.9, "mean_absolute_difference_in_changes_between_members_as_percent_of_their_mean_size": 8.0}}}, {"quantity": "the change of work function, in eV", "methods_and_checks": ["Plane-wave PAW DFT in VASP 6.6.1, at 0 K with no vibrations. rev-vdW-DF2 relaxed the structures, and r²SCAN+rVV10, optB88-vdW and BEEF-vdW are single points on those. These calculations missed our marks against measured monolayers, as their changes of work function are off by 69 to 87%, mostly too negative, and their energies are unchecked. A second, harder search of 55 random layers found a packing over 0.1 eV lower for 3 of them, by up to 0.3 eV (16%). It moved their changes of work function, which depend strongly on the packing, by about 0.14 eV (12%) on average, and by up to 1.6 eV."], "members": [{"member": "R–COOH → RCOO* + H*", "rev-vdW-DF2": -1.42, "r²SCAN+rVV10": -1.41, "optB88-vdW": -1.42, "BEEF-vdW": -1.34}, {"member": "R–NH₂ → RNH₂*", "rev-vdW-DF2": -2.18, "r²SCAN+rVV10": -2.18, "optB88-vdW": -2.19, "BEEF-vdW": -2.17}, {"member": "R–OH → RO* + H*", "rev-vdW-DF2": -0.51, "r²SCAN+rVV10": -0.46, "optB88-vdW": -0.51, "BEEF-vdW": -0.41}, {"member": "R–PO(OH)₂ → RPO₃H* + H*", "rev-vdW-DF2": -1.14, "r²SCAN+rVV10": -1.08, "optB88-vdW": -1.14, "BEEF-vdW": -1.05}, {"member": "R–SH → RS* + H*", "rev-vdW-DF2": 0.23, "r²SCAN+rVV10": 0.32, "optB88-vdW": 0.25, "BEEF-vdW": 0.33}, {"member": "R–SO₃H → RSO₃* + H*", "rev-vdW-DF2": -1.05, "r²SCAN+rVV10": -1.0, "optB88-vdW": -1.05, "BEEF-vdW": -0.95}], "agreement": {"margin": 0.3, "all methods": {"on_each_member's_sign": {"agree": 5, "disagree": 0, "too_close_to_tell": 1}, "on_each_pair's_order": {"agree": 13, "disagree": 0, "too_close_to_tell": 2}}, "r²SCAN+rVV10 against rev-vdW-DF2": {"on_each_member's_sign": {"agree": 5, "disagree": 0, "too_close_to_tell": 1}, "on_each_pair's_order": {"agree": 13, "disagree": 0, "too_close_to_tell": 2}, "mean_difference": 0.0433, "mean_absolute_difference_as_percent_of_the_mean_size": 4.0, "mean_absolute_difference_in_changes_between_members_as_percent_of_their_mean_size": 4.0}, "optB88-vdW against rev-vdW-DF2": {"on_each_member's_sign": {"agree": 5, "disagree": 0, "too_close_to_tell": 1}, "on_each_pair's_order": {"agree": 13, "disagree": 0, "too_close_to_tell": 2}, "mean_difference": 0.00167, "mean_absolute_difference_as_percent_of_the_mean_size": 0.5, "mean_absolute_difference_in_changes_between_members_as_percent_of_their_mean_size": 1.0}, "BEEF-vdW against rev-vdW-DF2": {"on_each_member's_sign": {"agree": 5, "disagree": 0, "too_close_to_tell": 1}, "on_each_pair's_order": {"agree": 13, "disagree": 0, "too_close_to_tell": 2}, "mean_difference": 0.08, "mean_absolute_difference_as_percent_of_the_mean_size": 7.4, "mean_absolute_difference_in_changes_between_members_as_percent_of_their_mean_size": 3.5}}}]}